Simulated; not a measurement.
{"formula": "Y4RhSnGe4", "space_group": "C2/m", "property": "orbital make-up of the electronic states", "method": {"name": "r²SCAN, with Löwdin's projections of the states", "program": "our DFT code", "known_error": "In our tests on 61 crystals, our DFT code and VASP agreed within 0.05 eV on a centre and 1 point on a share nine times in ten, but another choice of orbitals often changes a share by 10 to 60% of itself, and typically moves a centre by 0.1 eV, or by 0.3 for an early metal's d and 0.7 for a metal's p."}, "notes": ["Our DFT code projects the states on free atoms' orbitals, made orthogonal by Löwdin's method, and our own script averages over energy, so counts and shares are approximate.", "A shell's centre is the mean energy of the middle 80% of its filled states, over all its element's atoms, and its marks are the means around their 10% and 90% points. Its count includes its share of the bonds, so a formally empty shell has one too.", "Energies are from the Fermi level, and states are counted down to −12 eV, or −17 for Y 4d, Sn 5s, Sn 5p, Ge 4s and Ge 4p. A shell may have gaps between its marks, so its centre is a mean and needn't be a level. Weight in a distant band can pull a mark far out, and the centre too.", "Densities of states are of both spins, and are converged to about 5%, except beside narrow peaks and in dips. Those at the Fermi level are averaged over about 0.1 eV, so beside a steep edge they take in its tail.", "The rest of the states lies in shells that aren't named, such as most elements' outer s, or in no orbital, as between the atoms. Most metals' empty p shells aren't projected on, so their neighbours' counts and shares take in part of that weight.", "The d shell of Y is wide enough to take in part of the neighbours' states, so its weight in the filled states and at the Fermi level can be too high.", "These states are calculated without spin–orbit coupling, which would split Sn 5p."], "values": {"filled_shells": {"Y 4d": {"electrons_per_atom": 2.1, "centre_eV": -2.54, "lower_mark_eV": -7.8, "upper_mark_eV": -0.4}, "Rh 4d": {"electrons_per_atom": 8.4, "centre_eV": -2.83, "lower_mark_eV": -4.5, "upper_mark_eV": -1.2}, "Sn 5s": {"electrons_per_atom": 1.4, "centre_eV": -7.41, "lower_mark_eV": -10.2, "upper_mark_eV": -1.8}, "Sn 5p": {"electrons_per_atom": 2.6, "centre_eV": -3.24, "lower_mark_eV": -7.6, "upper_mark_eV": -1.0}, "Ge 4s": {"electrons_per_atom": 1.3, "centre_eV": -9.01, "lower_mark_eV": -10.6, "upper_mark_eV": -4.8}, "Ge 4p": {"electrons_per_atom": 2.9, "centre_eV": -3.05, "lower_mark_eV": -6.1, "upper_mark_eV": -1.1}}, "states_at_the_fermi_level_per_eV_per_atom": 0.38, "mean_states_per_eV_per_atom_in_ranges_from_the_fermi_level": {"−1.5 to 0 eV": 0.45, "−0.3 to 0 eV": 0.44, "0 to 0.3 eV": 0.48, "0 to 1.5 eV": 0.53}, "shares_at_the_fermi_level_percent": {"Y 4d": 49, "Ge 4p": 20, "Rh 4d": 12, "Sn 5p": 7, "Sn 5s": 4, "Ge 4s": 3, "the rest": 5}, "states_at_the_fermi_level_per_eV_per_atom_of_its_element": {"Y 4d": 0.47, "Rh 4d": 0.44, "Sn 5s": 0.14, "Sn 5p": 0.25, "Ge 4s": 0.031, "Ge 4p": 0.19}}, "structure": {"cell": {"a": 20.336, "b": 4.238, "c": 10.398, "beta": 104.62}, "sites": [["Y", "4i", 0.277, 0, 0.1555], ["Y", "4i", 0.3726, 0, 0.5071], ["Y", "4i", 0.3725, 0, 0.86], ["Y", "4i", 0.457, 0, 0.2246], ["Rh", "4i", 0.2402, 0, 0.6026], ["Sn", "2a", 0, 0, 0], ["Sn", "2c", 0, 0, 0.5], ["Ge", "4i", 0.0624, 0, 0.2818], ["Ge", "4i", 0.1356, 0, 0.6935], ["Ge", "4i", 0.1474, 0, 0.9508], ["Ge", "4i", 0.1963, 0, 0.351]], "relaxed_in": "r²SCAN", "starting_structure": "a guess, made by putting other elements into another crystal's structure, and relaxing or resizing it with learned potentials"}, "ground_state": {"method": "r²SCAN", "program": "our DFT code", "energy_above_hull_meV_per_atom": 0, "magnetic_order": "none"}, "notes_on_the_results": {"notes": ["Within 1.5 eV of the Fermi level the density of states, per eV and atom and averaged over about 0.1 eV, is highest (0.69) at the upper end of that range. Within 1.5 eV of the Fermi level it is lowest (0.34) at −0.70 eV."]}, "run_times": {"this_property": ["Our DFT code, r²SCAN single point with density of states (20 atoms, 324 k-points, 1,792-point k-mesh for the density of states): 16 min on 16 vCPUs (AMD EPYC)."]}}